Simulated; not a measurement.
{"material": "P-3m1 Bi₄GeTe₇(0001) on P3₁21 Se(10-10)", "family": "junctions of semiconductors and insulators", "design": {"substrate": "Se", "film": "Bi4GeTe7", "fit": 1}, "method": "Our DFT code. r²SCAN+rVV10 with PAW at 480 eV and a dipole correction, on two stoichiometric slabs that meet at one interface, in vacuum. A metal's slab is about 12 Å thick, and another's about 18 to 22 Å, or less in the densest crystals. The learned potential PET-MAD, with D3, thins the strained film, relaxes each slab's far face, and searches the placings of a few stored endings. It moves a magnetic metal, and some other magnets, only as a whole, and those thin as a usual metal does. For up to three pairs of endings, DFT then relaxes up to 6 Å on each side of the interface, with the rest of the film rigid, and the same atoms of each slab alone. The values are those of the pair with the highest work of separation less the cost of its two cuts, which is the potential's less what the bare slabs gain in DFT. Band edges are the unstrained bulk crystals' in HSE06, plus spin–orbit shifts from r²SCAN in VASP where an element is as heavy as Cu (in a magnet, only with Se, Br, Te or I). They are lined up by the atoms' potentials in each slab's middle, and followed to the interface along any field there. Where a metal's carriers enter r²SCAN's own bands, they are read just behind the relaxed atoms. The crystals were relaxed once beforehand in VASP's r²SCAN+rVV10, and PET-MAD ranked their faces.", "check_against_measurements": {"summary": "The valence offsets were compared with published measurements on 103 pairs, whatever face was measured, and the conduction offsets on 40, many of them derived from measured gaps. They were 0.91 and 0.93 eV off (root mean square). Half of the valence offsets were within 0.38 eV, but 19 missed by over 1 eV, and the worst by 3.9 eV. Sorted afterwards, those with a face that is said to be made neutral by a partly filled plane, or with a warning of a field, did no better than predicting no change, and those with a gap of over 6 eV were about 1.2 eV off. The work and the dipole are unchecked. About a fifth of the library was added after this comparison: most of its magnets, ordered alloys and semimetals, every crystal of over 24 atoms, and those with Pr, Nd or a noble gas.", "properties": {"valence offset": {"bar": "missed, with a mean error in a change of 0.92 eV, against a bar of 0.35 and 1.76 for predicting no change", "least_change_taken_as_resolved": "0.95 eV"}, "conduction offset": {"bar": "missed, with a mean error in a change of 0.70 eV, against a bar of 0.35 and 1.42 for predicting no change", "least_change_taken_as_resolved": "0.95 eV"}}}, "no_result": "The band edges of bulk Bi₄GeTe₇ couldn't be calculated, so no DFT was run on the interface. The electrons did not reach self-consistency.", "run_times": ["structure search with the learned potential PET-MAD and D3 (102 atoms): 175 s on 16 vCPUs (AMD EPYC).", "r²SCAN+rVV10 potentials and edges of a bulk crystal in our DFT code, 2 runs (3 to 12 atoms): 7 to 14 s each on 16 vCPUs (AMD EPYC, Intel Xeon).", "HSE06 band edges of a bulk crystal in our DFT code, 2 runs (3 to 12 atoms): 12 to 29 s each on 16 vCPUs (AMD EPYC)."]}